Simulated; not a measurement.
{"formula": "Ac2OS2", "space_group": "P2_1/c", "property": "Bader charges", "method": {"name": "r²SCAN, with Bader's analysis of the density", "program": "our DFT code", "known_error": "In our tests on over 100 crystals, our DFT code's and VASP's mean charges of an element differed by 0.01 e in the median, and by about 0.3 e at most, in perchlorates, where our DFT code's match a calculation with all the electrons."}, "notes": ["Sites are numbered by element in the order of the structure's list, and are given only where an element's atoms differ by 0.05 e or more.", "A Bader charge is not an oxidation state: in a salt it's usually smaller, and in an alloy it also counts how the atoms share the space.", "Our own script averages the atoms' charges, and gives any maximum of the density on a bond between two like atoms of a non-metal or metalloid to those atoms.", "The values leave out spin–orbit coupling.", "The remaining notes are on the crystal's structure and ground state.", "The gap in r²SCAN is typically 20 to 30% too narrow, by our tests."], "caution": "The crystal's structure or ground state is in some doubt; see the notes after the results.", "structure": {"cell": {"a": 9.008, "b": 7.596, "c": 7.429, "beta": 97.35}, "sites": [["Ac", "4e", 0.0864, 0.1254, 0.3069], ["Ac", "4e", 0.3592, 0.5561, 0.248], ["O", "4e", 0.1172, 0.0874, 0.6503], ["S", "4e", 0.1678, 0.6598, 0.5466], ["S", "4e", 0.4202, 0.2285, 0.4756]], "relaxed_in": "r²SCAN", "starting_structure": "a guess, made by putting other elements into another crystal's structure, and relaxing or resizing it with learned potentials"}, "values": {"mean_charges_e": {"Ac": 2.14, "O": -1.45, "S": -1.41}, "charges_of_unlike_sites_e": {"Ac1": 2.18, "Ac2": 2.11}, "mean_basin_volumes_Å3": {"Ac": 23.9, "O": 14.6, "S": 31.8}}, "ground_state": {"method": "r²SCAN", "program": "our DFT code", "energy_above_hull_meV_per_atom": 0, "magnetic_order": "none"}, "notes_on_the_results": {"notes": ["The remaining notes are on the crystal's structure and ground state.", "Learned potentials relaxed some other structures of this formula and put them higher, and DFT didn't calculate them, so one may still be lower."]}, "run_times": {"this_property": ["Our DFT code, r²SCAN single point with Bader charges (20 atoms, 80 k-points): 27 s on 16 vCPUs (Intel Xeon)."]}}